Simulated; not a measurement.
{"formula": "BaAu2Al2", "space_group": "C2/c", "property": "plasma frequency and Fermi velocity", "method": {"name": "r²SCAN", "program": "The DFT code and BoltzTraP2 26.3.1", "known_error": "In our tests on 28 metals, its plasma frequencies missed the measured ones by 13% in the median and were mostly too high, most of all in the magnets Fe and FeSn, at 1.7 and 2.6 times the measured."}, "notes": ["BoltzTraP2 interpolated the bands from 1720 irreducible k-points. The sums over the Fermi surface are at 300 K, without spin–orbit coupling. The plasma frequency is Drude's, unscreened. All electrons are taken to have one mean free path λ, which isn't calculated. Correlations that make electrons heavier are left out."], "caution": "The crystal's structure or ground state is in some doubt; see the notes after the results.", "values": {"plasma_frequency_eV": 3.16, "rms_fermi_velocity_1e5_m_per_s": 5.06, "resistivity_times_mean_free_path_1e-16_ohm_m2": 27.7, "lowest_plasma_frequency_eV": 2.76, "highest_plasma_frequency_eV": 3.65, "resistivity_times_mean_free_path_along_best_axis_1e-16_ohm_m2": 22.1, "resistivity_times_mean_free_path_along_worst_axis_1e-16_ohm_m2": 33.1}, "structure": {"cell": {"a": 11.376, "b": 7.326, "c": 8.068, "beta": 132.38}, "sites": [["Ba", "4e", 0, 0.1089, 0.25], ["Au", "8f", 0.1928, 0.3396, 0.0972], ["Al", "8f", 0.1062, 0.4157, 0.7109]], "relaxed_in": "r²SCAN", "starting_structure": "a guess, made by putting other elements into another crystal's structure, and relaxing or resizing it with learned potentials"}, "ground_state": {"method": "r²SCAN", "program": "dft", "energy_above_hull_meV_per_atom": 0, "magnetic_order": "none"}, "notes_on_the_results": {"notes": ["The plasma frequency is 3.65 eV at 18° from the normal to the ab plane, 3.00 along b and 2.76 at 18° from a, with a root mean square of 3.16. On their own k-mesh, these sums have 0.37 states per eV and atom at the Fermi level.", "The resistivity times λ is 22.1 × 10⁻¹⁶ Ω m² at 21° from [101], 30.5 along b and 33.1 at 5° from [10−1], with a harmonic mean of 27.7.", "The remaining notes are on the crystal's structure and ground state.", "Learned potentials relaxed some other structures of this formula and put them higher, and DFT didn't calculate them, so one may still be lower."]}, "run_times": {"this_property": ["r²SCAN single point with band energies, 7 runs (10 atoms, 192 k-points): from 10 s (bands at 95 k-points) to 48 s (bands at 1,720 k-points) on 16 vCPUs (AMD EPYC), summing to 3.0 min.", "BoltzTraP2, band interpolation and Boltzmann transport, 4 runs (10 atoms, 4 bands): from 5 s (95 irreducible k-points) to 12 s (1,720 irreducible k-points) on 4 vCPUs (AMD EPYC), summing to 29 s.", "Together these used 49 vCPU-minutes."]}}